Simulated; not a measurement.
{"formula": "NiFe2S4", "space_group": "Fd-3m", "property": "altermagnetism and spin splitting", "method": {"name": "r²SCAN", "program": "dft", "known_error": "Its classing of a given order agreed with a second analysis for all 137 antiferromagnets in our tests, so it is as sure as the calculated order and structure."}, "notes": ["The remaining notes are on the crystal's structure and ground state.", "Without a U, r²SCAN can turn an insulating sulfide or selenide with moments into a metal, as r²SCAN did GaV₄S₈ in our tests, though most such metals had no gap in HSE06 either.", "r²SCAN can give a metal moments that are too large, or that the real one lacks, and can choose the wrong order."], "caution": "The crystal's structure or ground state is in some doubt; see the notes after the results.", "values": {"is_altermagnet": false, "largest_spin_moment_within_a_sphere_μB": 1.79, "best_other_order_less_best_altermagnet_meV_per_magnetic_atom": -13}, "structure": {"origin_choice": 2, "cell": {"a": 9.416}, "sites": [["Ni", "8a", 0.125, 0.125, 0.125], ["Fe", "16d", 0.5, 0.5, 0.5], ["S", "32e", 0.2565, 0.2565, 0.2565]], "relaxed_in": "r²SCAN", "starting_structure": "a guess, made by putting other elements into another crystal's structure, and relaxing or resizing it with learned potentials"}, "ground_state": {"method": "r²SCAN", "program": "dft", "energy_above_hull_meV_per_atom": 67, "magnetic_order": "antiferromagnetic"}, "notes_on_the_results": {"notes": ["In the calculated order, spins are opposed in 1/3 of the Fe–Fe pairs at 3.33 Å. The real crystal's pattern can be another.", "It isn't an altermagnet, since a translation takes one spin's atoms to the other's, which makes the two spins' bands the same at every k-point. Of the orders that were searched, the best altermagnet lies 13 meV per Fe higher. That compares the best order of each sort on the structure and k-points of the search's rougher runs, and so leaves out what each gains by relaxing.", "The remaining notes are on the crystal's structure and ground state.", "In its magnetic order, a distortion shifts atoms by up to 0.08 Å, which is averaged out in the structure that is given."]}}